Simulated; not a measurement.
{"subject": "Diffusion of the Sc interstitial along the coincidence interface of Al3Sc(111) with N-terminated TiN(111)", "series": ["Interstitials diffusing along the coincidence interface of Al3Sc(111) with N-terminated TiN(111), in which the moving element changes", "Diffusion of the Sc interstitial along interfaces of Al3Sc (L12), in which the liner or cap changes"], "method": "Plane-wave PAW r²SCAN, at a cutoff of 510 eV, with no spin–orbit coupling, zero-point energy, tunnelling or entropy. The periodic cell has 156 sites and one defect, 10.0 Å from its images. Its size is fixed, as are the atoms at its second interface, 13.0 Å away through the Al3Sc and 8.8 Å on the other side. The perfect crystal's cell has 108 sites, and meshes that are about as dense. A learned potential proposed the defect's forms and the hops between them, some of several atoms at once, from 4.5 Å into the Al3Sc, where heights are negative, to 1.0 Å beyond the interface. An optimiser of ours then relaxed on r²SCAN's forces the forms that might be lowest, and the forms and saddles of the lowest routes, aiming at 0.03 eV/Å, on 4 k-points and with a Gaussian smearing of 0.25 eV. Those runs had no spin. Hops in which atoms pass from site to site in a ring round the cell, or that take an antisite about half its width from the rest of the defect, were left out. Each relaxed hop was traced from end to end, in steps that move no atom by more than about 1 Å, so a short one may have no points but its ends and its top. No frequencies were calculated. Each energy is a single point on 27 k-points, with a search for lower electronic states, extrapolated from a smearing of 0.15 eV. There the program solves a few k-points and interpolates to the rest, and the search's trials take a coarser mesh. The other methods are such single points on r²SCAN's deciding structures, on 27 k-points, scaled to their own volume of Al3Sc: PBEsol (480 eV, lengths × 0.9961) and RPBE (480 eV, lengths × 1.0128). Lengths, charges and moments are r²SCAN's. A route is a chain of hops that carries the defect on without end, at least partly along the named direction, and its migration barrier is its highest point over that defect's lowest form. Forms with Sc on the other element's site, beside an extra atom of that, were sought too, and a barrier counts from one if it's lowest. Hops to them weren't sought systematically, though any that turned up count, and that atom wasn't followed away. The hops of the perfect crystal's lowest route were also offered to the search at the interface, wherever their Sc atom lies in that zone. The other element's atoms may move up to about 4 Å deeper, and forms with one well past the grain's middle were set aside. The clean interface has the crystal's composition, and a strongly bound defect may mean that a real one doesn't. Each migration barrier counts from the lowest state in its own cell, so where the interface binds the mover it can have a higher one than the crystal and still carry more.", "known_errors": "In random cases without a gap, a second search, twice as hard and on another potential, changed the easiest direction's value by 0.03 eV on average (2% of the mean value), and by over 0.1 eV in 4 of 32, and the other direction's by 0.02 eV on average (1% of the mean value), and by over 0.1 eV in 3 of 32. In tests, mostly of metals' grain boundaries, a new search in a cell of about twice the area changed the easiest direction's value by 0.15 eV on average (8% of the mean value), and by over 0.1 eV in 7 of 12, and the other direction's by 0.13 eV on average (6% of the mean value), and by over 0.1 eV in 3 of 11. One ordered boundary or interface at 0 K isn't a real one, which is more disordered and has many routes.", "lab_check": "This sort missed its lab check, of activation energies along wires' interfaces. Differences between liners or caps were off by 0.39 eV, or 128% of their measured size. Real liners and caps are often amorphous, and ours are crystals.", "clean_interface": {"method": "r²SCAN", "surface_cells_of_wire_and_partner": [1, 4], "angle_between_their_shortest_lattice_vectors_deg": 0.0, "wire_strain_percent": 0, "partner_principal_strains_percent": [-3.4, -3.4], "wire_thickness_A": 13.0, "partner_thickness_A": 8.8, "wire_atoms_in_a_full_layer": 12, "wire_atoms_added_at_the_interface": 0, "wires_outer_layers": [{"atoms": 12, "spacing_from_the_partners_first_layer_A": 1.15}], "pairs_across_the_interface": {"Al-N": {"shortest_A": 1.98, "within_2.3_A": {"pairs_per_nm2": 31.1, "mean_A": 1.98}}, "Al-Ti": {"shortest_A": 2.95, "within_3.37_A": {"pairs_per_nm2": 31.1, "mean_A": 2.96}}, "Sc-N": {"shortest_A": 2.16, "within_2.89_A": {"pairs_per_nm2": 10.4, "mean_A": 2.16}}, "Sc-Ti": {"shortest_A": 3.1, "within_3.96_A": {"pairs_per_nm2": 10.4, "mean_A": 3.1}}}, "work_of_separation_J_m2": 4.72, "work_of_parting_one_layer_within_the_wire_J_m2": 2.67, "found_by": "learned potentials' searches over translations and the number of the wire's formula units, with the lowest forms relaxed in r²SCAN. The orientation and termination were chosen, and the interface was kept sharp."}, "doubts": ["Some of these results are doubtful; see the notes after them."], "in_the_perfect_crystal": [{"defect": "the Sc interstitial", "searched": {"PET-MAD": {"starts": 156, "forms": 12, "paths": 297}, "r²SCAN": {"forms": 9, "paths": 2, "further_tops_looked_at": 6}}, "forms": [{"form": "A", "antisites": ["Sc on Al"], "atoms_between_sites": ["Al", "Al"], "Sc_atom_farthest_off_a_site": {"neighbours_A": {"Al": [2.83, 2.94, 2.94, 2.95, 2.95, 2.96, 2.96, 2.96, 2.97], "Sc": [3.01, 3.01, 3.02, 3.02]}, "next_atom_beyond_those_A": 4.12, "Voronoi_volume_A3": 17.9, "from_the_nearest_Sc_site_A": 2.89}, "host_atoms_well_off_their_sites": 2, "over_the_lowest_form_eV": {"r²SCAN": 0.0}}, {"form": "B", "antisites": ["Sc on Al"], "atoms_between_sites": ["Al"], "Sc_atom_farthest_off_a_site": {"neighbours_A": {"Al": [2.92, 2.92, 2.92, 2.92, 2.92, 2.92, 2.92, 2.92], "Sc": [3.0, 3.01, 3.01, 3.01]}, "next_atom_beyond_those_A": 3.55, "Voronoi_volume_A3": 18.0, "from_the_nearest_Sc_site_A": 2.89}, "host_atoms_well_off_their_sites": 2, "over_the_lowest_form_eV": {"r²SCAN": 0.13}}, {"form": "C", "atoms_between_sites": ["Sc"], "Sc_atom_farthest_off_a_site": {"neighbours_A": {"Al": [2.58, 2.58, 2.58, 2.58, 2.59, 2.59]}, "next_atom_beyond_those_A": 3.45, "Voronoi_volume_A3": 16.3, "from_the_nearest_Sc_site_A": 3.54}, "host_atoms_well_off_their_sites": 1, "over_the_lowest_form_eV": {"r²SCAN": 0.26}}, {"form": "D", "antisites": ["Sc on Al"], "atoms_between_sites": ["Al", "Al"], "Sc_atom_farthest_off_a_site": {"neighbours_A": {"Al": [2.89, 2.89, 2.89, 2.9, 2.9, 2.9, 2.93, 2.93], "Sc": [2.97, 2.97, 2.98, 2.98]}, "next_atom_beyond_those_A": 3.98, "Voronoi_volume_A3": 17.7, "from_the_nearest_Sc_site_A": 2.89}, "host_atoms_well_off_their_sites": 1, "over_the_lowest_form_eV": {"r²SCAN": 0.41}}, {"form": "E", "antisites": ["Sc on Al"], "atoms_between_sites": ["Al", "Al"], "Sc_atom_farthest_off_a_site": {"neighbours_A": {"Al": [2.87, 2.87, 2.88, 2.88, 2.91, 2.91, 2.91, 2.91], "Sc": [2.97, 2.97, 3.0, 3.09]}, "next_atom_beyond_those_A": 4.05, "Voronoi_volume_A3": 17.7, "from_the_nearest_Sc_site_A": 2.87}, "host_atoms_well_off_their_sites": 1, "over_the_lowest_form_eV": {"r²SCAN": 0.45}}, {"form": "F", "antisites": ["Sc on Al"], "atoms_between_sites": ["Al", "Al"], "Sc_atom_farthest_off_a_site": {"neighbours_A": {"Al": [2.83, 2.83, 2.88, 2.88, 2.91, 2.91, 2.91, 2.91], "Sc": [2.94, 2.94, 3.01, 3.02]}, "next_atom_beyond_those_A": 3.96, "Voronoi_volume_A3": 17.5, "from_the_nearest_Sc_site_A": 2.85}, "host_atoms_well_off_their_sites": 1, "over_the_lowest_form_eV": {"r²SCAN": 0.46}}, {"form": "G", "antisites": ["Sc on Al"], "atoms_between_sites": ["Al", "Al"], "Sc_atom_farthest_off_a_site": {"neighbours_A": {"Al": [2.8, 2.86, 2.87, 2.88, 2.89, 2.91, 2.92, 2.96], "Sc": [2.95, 2.96, 3.0, 3.07]}, "next_atom_beyond_those_A": 4.02, "Voronoi_volume_A3": 17.6, "from_the_nearest_Sc_site_A": 2.86}, "host_atoms_well_off_their_sites": 2, "over_the_lowest_form_eV": {"r²SCAN": 0.47}}, {"form": "H", "antisites": ["Sc on Al"], "atoms_between_sites": ["Al", "Al"], "Sc_atom_farthest_off_a_site": {"neighbours_A": {"Al": [2.87, 2.87, 2.9, 2.9, 2.91, 2.91, 2.91, 2.91], "Sc": [2.97, 2.97, 2.97, 2.98]}, "next_atom_beyond_those_A": 4.04, "Voronoi_volume_A3": 17.6, "from_the_nearest_Sc_site_A": 2.88}, "host_atoms_well_off_their_sites": 2, "over_the_lowest_form_eV": {"r²SCAN": 0.49}}], "main_hops": [{"hop": 1, "between_forms": ["A", "F"], "atoms_that_move_A": [["Al", 1.93], ["Al", 1.92], ["Al", 1.17], ["Al", 1.14]], "Al_at_the_top": {"neighbours_A": {"Al": [2.41, 2.45, 2.49, 2.49, 2.8], "Sc": [2.63, 2.93, 2.93]}, "next_atom_beyond_those_A": 3.27, "Voronoi_volume_A3": 14.9}, "top_over_its_two_ends_eV": {"r²SCAN": [0.66, 0.2]}, "top_over_the_lowest_form_eV": {"r²SCAN": 0.66}}, {"hop": 2, "between_forms": ["A", "C"], "atoms_that_move_A": [["Al", 2.39], ["Sc", 2.14], ["Al", 1.23]], "Al_at_the_top": {"neighbours_A": {"Al": [2.5, 2.5, 2.51, 2.51, 2.57], "Sc": [2.76]}, "next_atom_beyond_those_A": 3.42, "Voronoi_volume_A3": 16.1}, "top_over_its_two_ends_eV": {"r²SCAN": [0.8, 0.54]}, "top_over_the_lowest_form_eV": {"r²SCAN": 0.8}}], "lowest_route_in_any_direction": {"hops_in_a_repeat": 4, "repeat_A": 4.09, "highest_hop": 2, "migration_barrier_eV": {"r²SCAN": 0.8, "PBEsol": 0.82, "RPBE": 0.79}}}], "at_the_interface": [{"defect": "the Sc interstitial", "searched": {"PET-MAD": {"starts": 258, "forms": 62, "paths": 719}, "r²SCAN": {"forms": 11, "paths": 3, "further_tops_looked_at": 5}}, "forms": [{"form": "A", "antisites": ["Sc on Al"], "atoms_between_sites": ["Al", "Al"], "Sc_atom_farthest_off_a_site": {"height_A": -0.61, "neighbours_A": {"N": [2.12, 2.12, 2.13]}, "next_atom_beyond_those_A": 2.89, "Voronoi_volume_A3": 14.0, "from_the_nearest_Sc_site_A": 2.89}, "host_atoms_well_off_their_sites": 2, "over_the_lowest_form_eV": {"r²SCAN": 0.0}}, {"form": "B", "antisites": ["Sc on Al"], "atoms_between_sites": ["Al", "Al"], "Sc_atom_farthest_off_a_site": {"height_A": -0.61, "neighbours_A": {"N": [2.12, 2.12, 2.13]}, "next_atom_beyond_those_A": 2.89, "Voronoi_volume_A3": 14.0, "from_the_nearest_Sc_site_A": 2.89}, "host_atoms_well_off_their_sites": 2, "over_the_lowest_form_eV": {"r²SCAN": 0.0}}, {"form": "C", "antisites": ["Sc on Al"], "atoms_between_sites": ["Al", "Al", "Al"], "Sc_atom_farthest_off_a_site": {"height_A": -0.59, "neighbours_A": {"N": [2.1, 2.11, 2.12]}, "next_atom_beyond_those_A": 2.84, "Voronoi_volume_A3": 13.7, "from_the_nearest_Sc_site_A": 2.89}, "host_atoms_well_off_their_sites": 2, "over_the_lowest_form_eV": {"r²SCAN": 0.12}}, {"form": "D", "antisites": ["Sc on Al"], "atoms_between_sites": ["Al"], "Sc_atom_farthest_off_a_site": {"height_A": -0.54, "neighbours_A": {"N": [2.08, 2.09, 2.11]}, "next_atom_beyond_those_A": 2.76, "Voronoi_volume_A3": 13.3, "from_the_nearest_Sc_site_A": 2.88}, "host_atoms_well_off_their_sites": 2, "over_the_lowest_form_eV": {"r²SCAN": 0.31}}, {"form": "E", "antisites": ["Sc on Al"], "atoms_between_sites": ["Al"], "Sc_atom_farthest_off_a_site": {"height_A": -0.55, "neighbours_A": {"N": [2.08, 2.09, 2.11]}, "next_atom_beyond_those_A": 2.77, "Voronoi_volume_A3": 13.4, "from_the_nearest_Sc_site_A": 2.87}, "host_atoms_well_off_their_sites": 2, "over_the_lowest_form_eV": {"r²SCAN": 0.31}}, {"form": "F", "atoms_between_sites": ["Sc"], "Sc_atom_farthest_off_a_site": {"height_A": -4.05, "neighbours_A": {"Al": [2.6, 2.6, 2.6, 2.61, 2.61, 2.61]}, "next_atom_beyond_those_A": 3.25, "Voronoi_volume_A3": 16.5, "from_the_nearest_Sc_site_A": 3.33}, "host_atoms_well_off_their_sites": 1, "over_the_lowest_form_eV": {"r²SCAN": 1.7}}, {"form": "G", "antisites": ["Sc on Al"], "atoms_between_sites": ["Al"], "Sc_atom_farthest_off_a_site": {"height_A": -2.97, "neighbours_A": {"Al": [2.69, 2.83, 2.84, 2.85, 2.87, 2.89, 2.99, 3.01], "Sc": [2.88, 3.0, 3.0, 3.06]}, "next_atom_beyond_those_A": 3.92, "Voronoi_volume_A3": 17.3, "from_the_nearest_Sc_site_A": 2.78}, "host_atoms_well_off_their_sites": 2, "over_the_lowest_form_eV": {"r²SCAN": 1.91}}, {"form": "H", "antisites": ["Sc on Al"], "atoms_between_sites": ["Al", "Al"], "Sc_atom_farthest_off_a_site": {"height_A": -2.98, "neighbours_A": {"Al": [2.78, 2.86, 2.86, 2.95, 2.95, 3.06, 3.06, 3.15, 3.15], "Sc": [2.9, 2.98, 2.99, 2.99]}, "next_atom_beyond_those_A": 3.88, "Voronoi_volume_A3": 18.1, "from_the_nearest_Sc_site_A": 2.84}, "host_atoms_well_off_their_sites": 2, "over_the_lowest_form_eV": {"r²SCAN": 1.99}}, {"form": "I", "atoms_between_sites": ["Sc"], "Sc_atom_farthest_off_a_site": {"height_A": -2.08, "neighbours_A": {"N": [2.38], "Al": [2.56, 2.56, 2.56, 2.57, 2.57, 2.57]}, "next_atom_beyond_those_A": 3.21, "Voronoi_volume_A3": 15.3, "from_the_nearest_Sc_site_A": 3.26}, "host_atoms_well_off_their_sites": 1, "over_the_lowest_form_eV": {"r²SCAN": 2.37}}], "main_hops": [{"hop": 1, "between_forms": ["H", "G"], "atoms_that_move_A": [["Al", 2.33], ["Al", 2.21], ["Al", 2.17], ["Al", 1.04]], "Al_at_the_top": {"height_A": -6.09, "neighbours_A": {"Al": [2.43, 2.51, 2.52, 2.53, 2.53, 2.83], "Sc": [3.02, 3.04, 3.05, 3.07]}, "next_atom_beyond_those_A": 4.02, "Voronoi_volume_A3": 15.0}, "top_over_its_two_ends_eV": {"r²SCAN": [0.53, 0.61]}, "top_over_the_lowest_form_eV": {"r²SCAN": 2.52}}, {"hop": 2, "between_forms": ["F", "G"], "atoms_that_move_A": [["Al", 2.21], ["Al", 2.06], ["Sc", 2.01]], "Al_at_the_top": {"height_A": -2.37, "neighbours_A": {"Al": [2.44, 2.47, 2.52, 2.54, 2.93], "Sc": [2.68, 3.02, 3.02, 3.04, 3.15], "N": [3.02]}, "next_atom_beyond_those_A": 3.87, "Voronoi_volume_A3": 15.4}, "top_over_its_two_ends_eV": {"r²SCAN": [0.87, 0.66]}, "top_over_the_lowest_form_eV": {"r²SCAN": 2.57}}, {"hop": 3, "between_forms": ["H", "I"], "atoms_that_move_A": [["Al", 2.04], ["Sc", 1.83], ["Al", 1.0]], "Al_at_the_top": {"height_A": -3.82, "neighbours_A": {"Al": [2.53, 2.53, 2.54, 2.54, 2.75], "Sc": [2.66, 3.09, 3.09, 3.1, 3.2]}, "next_atom_beyond_those_A": 3.89, "Voronoi_volume_A3": 15.8}, "top_over_its_two_ends_eV": {"r²SCAN": [0.65, 0.27]}, "top_over_the_lowest_form_eV": {"r²SCAN": 2.64}}], "lowest_route_along_[10-1]": {"hops_in_a_repeat": 6, "repeat_A": {"[10-1]": 2.89, "[-12-1]": 5.0}, "highest_hop": 3, "migration_barrier_eV": {"r²SCAN": 2.64, "PBEsol": 2.48, "RPBE": 2.4}}, "lowest_route_along_[-12-1]": {"hops_in_a_repeat": 6, "repeat_A": {"[10-1]": 2.89, "[-12-1]": 5.0}, "highest_hop": 3, "migration_barrier_eV": {"r²SCAN": 2.64, "PBEsol": 2.48, "RPBE": 2.4}}}], "result": {"in the perfect crystal": {"migration_barrier_eV": {"r²SCAN": 0.8, "PBEsol": 0.82, "RPBE": 0.79}}, "along [10-1]": {"migration_barrier_eV": {"r²SCAN": 2.64, "PBEsol": 2.48, "RPBE": 2.4}}, "along [-12-1]": {"migration_barrier_eV": {"r²SCAN": 2.64, "PBEsol": 2.48, "RPBE": 2.4}}, "segregation_energy_eV_negative_if_bound": {"r²SCAN": -2.06, "PBEsol": -1.95, "RPBE": -1.85}, "easiest_top_over_the_lowest_state_in_the_perfect_crystal_eV": {"r²SCAN": 0.58, "PBEsol": 0.53, "RPBE": 0.55}, "easiest_direction_less_the_perfect_crystal_eV": {"r²SCAN": 1.84, "PBEsol": 1.67, "RPBE": 1.61}, "agreement": "The methods agree on the sign. In r²SCAN, PBEsol and RPBE the migration barrier is higher along the interface. They span 0.23 eV, or 12% of the largest.", "with_the_segregation_energy_counted": {"about": "That difference plus the segregation energy is the change in the activation energy of the flux that this defect carries, while it's dilute and in equilibrium with the perfect crystal. A strongly bound one soon fills its sites, and then gains less. Another defect may carry more.", "easiest_direction_less_the_perfect_crystal_eV": {"r²SCAN": -0.22, "PBEsol": -0.28, "RPBE": -0.24}, "agreement": "The methods agree on the sign. In r²SCAN, PBEsol and RPBE that flux has a lower activation energy along the interface. They span 0.06 eV, or 21% of the largest."}, "log10_rates": {"about": "The common logarithm of (kT/h) exp(−E/kT), per second, with that migration barrier as E. The prefactor is assumed, and entropies and correlation are left out, so it may be off by a few powers of ten. It's for a defect that is already there.", "at_100_C": {"easiest direction": {"r²SCAN": -22.8, "PBEsol": -20.6, "RPBE": -19.5, "spread": 3.3}, "perfect crystal": {"r²SCAN": 2.1, "PBEsol": 1.8, "RPBE": 2.2, "spread": 0.4}}, "at_400_C": {"easiest direction": {"r²SCAN": -6.6, "PBEsol": -5.4, "RPBE": -4.8, "spread": 1.8}, "perfect crystal": {"r²SCAN": 7.2, "PBEsol": 7.0, "RPBE": 7.2, "spread": 0.2}}}}, "structures": {"of": "the Sc interstitial, at the interface, relaxed in r²SCAN", "cell_A": [[8.6688, 5.0049, 0.0], [-8.6688, 5.0049, 0.0], [2.8896, -1.6683, 21.8474]], "interface_at_z_A": 10.92, "symbols": "Al Al Al Ti Ti Ti Ti N N N N Al Al Al Ti Ti Ti Ti N N N N Al Al Al Ti Ti Ti Ti N N N N Sc Sc Sc Al Al Al Al Al Al Al Al Al Al Al Al Al Al Al N N N N Ti Ti Ti Ti N N N N Ti Ti Ti Ti N N N N Al Al Al Al Al Al Al Al Al Al Al Al Al Al Al N N N N Ti Ti Ti Ti N N N N Ti Ti Ti Ti N N N N Al Al Al Al Al Al Al Al Al Al Al Al Al Al Al N N N N Ti Ti Ti Ti N N N N Ti Ti Ti Ti N N N N Sc Sc Sc Sc Sc Sc Sc Sc Sc Sc Sc Sc Sc Sc Sc Sc", "lowest_form_A": [[-0.05, 3.37, 20.22], [1.44, 0.79, 20.22], [2.93, 3.37, 20.22], [7.22, -0.83, 17.76], [2.89, 1.67, 17.79], [4.33, -0.82, 17.79], [5.76, 1.67, 17.79], [5.8, -0.01, 19.09], [1.44, 2.51, 19.23], [2.85, -0.01, 19.09], [4.33, 2.54, 19.09], [-2.94, 8.37, 20.22], [-1.45, 5.79, 20.22], [0.04, 8.37, 20.22], [4.33, 4.18, 17.76], [0.0, 6.68, 17.79], [1.44, 4.18, 17.79], [2.88, 6.68, 17.79], [2.91, 4.99, 19.09], [-1.45, 7.51, 19.23], [-0.04, 4.99, 19.09], [1.44, 7.55, 19.09], [2.84, 8.37, 20.22], [4.33, 5.79, 20.22], [5.82, 8.37, 20.22], [10.11, 4.18, 17.76], [5.78, 6.68, 17.79], [7.22, 4.18, 17.79], [8.65, 6.68, 17.79], [8.69, 4.99, 19.09], [4.33, 7.51, 19.23], [5.74, 4.99, 19.09], [7.22, 7.55, 19.09], [4.33, 0.84, 20.41], [1.44, 5.84, 20.41], [7.22, 5.84, 20.41], [-0.01, 3.35, 0.81], [1.44, 0.82, 0.81], [2.91, 3.35, 0.81], [2.86, 1.66, 3.12], [1.43, 4.16, 3.13], [-0.01, 1.67, 3.19], [5.8, -0.04, 5.51], [4.32, 2.21, 5.27], [2.88, -0.05, 5.53], [-0.07, 3.28, 7.93], [1.38, 0.77, 7.9], [2.52, 3.1, 8.23], [2.93, 1.67, 10.46], [4.32, -0.79, 10.39], [5.7, 1.65, 10.49], [2.92, 0.04, 11.55], [4.32, 2.49, 11.57], [5.73, 0.02, 11.56], [1.43, 2.5, 11.46], [4.32, 0.83, 12.9], [-0.02, 3.36, 12.85], [1.43, 0.83, 12.86], [2.89, 3.36, 12.85], [2.88, 1.68, 14.08], [7.21, -0.83, 14.07], [5.77, 1.68, 14.09], [4.33, -0.84, 14.09], [4.32, 2.52, 15.33], [2.89, 0.01, 15.33], [1.43, 2.5, 15.32], [5.78, 0.01, 15.33], [2.87, 3.34, 16.56], [1.44, 0.84, 16.56], [-0.0, 3.34, 16.56], [4.33, 0.84, 16.58], [-2.91, 8.36, 0.81], [-1.44, 5.83, 0.81], [0.02, 8.35, 0.81], [0.01, 6.68, 3.19], [-1.42, 9.16, 3.12], [-2.86, 6.67, 3.12], [2.72, 5.11, 5.31], [1.43, 7.52, 5.49], [-0.01, 5.02, 5.49], [-4.2, 9.1, 6.98], [-1.32, 5.71, 7.83], [0.18, 8.31, 7.83], [-2.34, 8.03, 8.35], [1.46, 4.21, 10.44], [2.87, 6.64, 10.44], [0.02, 4.97, 11.56], [1.49, 7.51, 11.56], [2.87, 5.02, 11.55], [-1.51, 7.55, 11.55], [1.42, 5.86, 12.86], [-2.9, 8.35, 12.86], [-1.44, 5.84, 12.83], [0.01, 8.34, 12.83], [-0.01, 6.68, 14.08], [4.32, 4.18, 14.07], [2.89, 6.68, 14.08], [1.44, 4.17, 14.08], [1.44, 7.52, 15.32], [-0.01, 5.01, 15.32], [-1.45, 7.51, 15.32], [2.88, 5.01, 15.33], [-0.01, 8.34, 16.56], [-1.45, 5.85, 16.56], [-2.89, 8.35, 16.56], [1.44, 5.85, 16.58], [2.88, 8.35, 0.81], [4.33, 5.82, 0.81], [5.79, 8.36, 0.8], [5.78, 6.71, 3.12], [4.34, 9.19, 3.2], [2.9, 6.7, 3.13], [8.72, 5.01, 5.51], [7.27, 7.55, 5.52], [6.03, 5.17, 5.28], [2.9, 8.44, 7.93], [4.36, 6.28, 8.23], [5.81, 8.43, 7.89], [5.8, 6.64, 10.46], [7.2, 4.26, 10.49], [8.63, 6.67, 10.39], [5.79, 5.04, 11.57], [7.21, 7.46, 11.55], [8.63, 5.05, 11.56], [4.33, 7.53, 11.45], [7.23, 5.86, 12.9], [2.86, 8.35, 12.85], [4.32, 5.83, 12.85], [5.78, 8.36, 12.86], [5.76, 6.68, 14.08], [10.1, 4.18, 14.07], [8.67, 6.68, 14.09], [7.22, 4.17, 14.09], [7.22, 7.51, 15.33], [5.76, 5.02, 15.33], [4.33, 7.52, 15.33], [8.66, 5.0, 15.33], [5.77, 8.35, 16.56], [4.32, 5.86, 16.56], [2.89, 8.35, 16.56], [7.22, 5.84, 16.58], [4.33, 0.83, 0.8], [-1.44, 4.17, 3.13], [1.5, 2.52, 5.59], [4.36, 0.95, 7.9], [-1.48, 4.14, 10.25], [1.44, 5.85, 0.8], [-4.33, 9.18, 3.14], [-1.52, 7.56, 5.59], [1.61, 5.75, 7.83], [-4.32, 9.17, 10.09], [7.23, 5.85, 0.8], [1.45, 9.18, 3.13], [4.35, 7.46, 5.59], [7.14, 5.76, 7.9], [1.46, 9.22, 10.25], [-0.02, -3.32, 10.31]], "top_of_the_easiest_route_A": [[-0.05, 3.37, 20.22], [1.44, 0.79, 20.22], [2.93, 3.37, 20.22], [7.22, -0.83, 17.76], [2.89, 1.67, 17.79], [4.33, -0.82, 17.79], [5.76, 1.67, 17.79], [5.8, -0.01, 19.09], [1.44, 2.51, 19.23], [2.85, -0.01, 19.09], [4.33, 2.54, 19.09], [-2.94, 8.37, 20.22], [-1.45, 5.79, 20.22], [0.04, 8.37, 20.22], [4.33, 4.18, 17.76], [0.0, 6.68, 17.79], [1.44, 4.18, 17.79], [2.88, 6.68, 17.79], [2.91, 4.99, 19.09], [-1.45, 7.51, 19.23], [-0.04, 4.99, 19.09], [1.44, 7.55, 19.09], [2.84, 8.37, 20.22], [4.33, 5.79, 20.22], [5.82, 8.37, 20.22], [10.11, 4.18, 17.76], [5.78, 6.68, 17.79], [7.22, 4.18, 17.79], [8.65, 6.68, 17.79], [8.69, 4.99, 19.09], [4.33, 7.51, 19.23], [5.74, 4.99, 19.09], [7.22, 7.55, 19.09], [4.33, 0.84, 20.41], [1.44, 5.84, 20.41], [7.22, 5.84, 20.41], [-0.06, 3.33, 0.81], [1.4, 0.8, 0.8], [2.86, 3.33, 0.81], [2.83, 1.63, 3.18], [1.37, 4.14, 3.16], [-0.03, 1.63, 3.11], [5.48, 0.12, 5.27], [4.23, 2.49, 5.53], [2.77, 0.01, 5.46], [0.26, 3.24, 8.14], [1.36, 0.84, 7.91], [2.9, 3.21, 7.93], [2.93, 1.7, 10.4], [4.35, -0.66, 10.58], [5.77, 1.69, 10.43], [2.91, 0.06, 11.57], [4.35, 2.5, 11.53], [5.78, 0.06, 11.6], [1.46, 2.53, 11.44], [4.34, 0.88, 12.91], [0.01, 3.37, 12.85], [1.45, 0.84, 12.85], [2.91, 3.37, 12.84], [2.89, 1.69, 14.08], [7.23, -0.82, 14.07], [5.8, 1.69, 14.09], [4.34, -0.82, 14.08], [4.34, 2.52, 15.33], [2.89, 0.01, 15.32], [1.45, 2.51, 15.32], [5.78, 0.01, 15.32], [2.88, 3.34, 16.56], [1.45, 0.85, 16.56], [0.01, 3.34, 16.56], [4.33, 0.84, 16.58], [-2.95, 8.34, 0.8], [-1.49, 5.8, 0.81], [-0.03, 8.33, 0.82], [-0.07, 6.64, 3.16], [-1.51, 9.16, 3.18], [-2.94, 6.68, 3.11], [2.78, 4.96, 5.45], [1.34, 7.45, 5.45], [-0.02, 5.0, 5.5], [-2.94, 8.29, 7.91], [-1.41, 6.13, 8.14], [-0.12, 8.43, 7.93], [0.04, 6.64, 10.42], [1.43, 4.24, 10.42], [2.83, 6.65, 10.4], [0.02, 5.03, 11.53], [1.46, 7.49, 11.53], [2.87, 5.04, 11.53], [-1.42, 7.53, 11.44], [1.46, 5.86, 12.87], [-2.89, 8.36, 12.85], [-1.42, 5.84, 12.85], [0.03, 8.36, 12.84], [0.0, 6.69, 14.08], [4.34, 4.19, 14.07], [2.9, 6.69, 14.08], [1.45, 4.18, 14.08], [1.45, 7.52, 15.32], [0.0, 5.02, 15.32], [-1.44, 7.52, 15.32], [2.89, 5.02, 15.32], [-0.0, 8.35, 16.56], [-1.44, 5.86, 16.56], [-2.88, 8.35, 16.56], [1.44, 5.85, 16.57], [2.83, 8.33, 0.8], [4.28, 5.81, 0.8], [5.75, 8.34, 0.82], [5.68, 6.63, 3.12], [4.24, 9.12, 3.12], [2.83, 6.65, 3.16], [8.6, 4.93, 5.54], [7.17, 7.2, 5.27], [5.72, 4.91, 5.46], [2.48, 8.46, 7.64], [4.22, 5.44, 7.64], [6.71, 8.89, 7.1], [5.92, 6.62, 10.58], [7.26, 4.2, 10.4], [8.67, 6.67, 10.44], [5.84, 5.01, 11.57], [7.27, 7.49, 11.6], [8.66, 5.04, 11.53], [4.35, 7.53, 11.42], [7.26, 5.83, 12.91], [2.9, 8.35, 12.85], [4.33, 5.86, 12.85], [5.8, 8.36, 12.87], [5.78, 6.69, 14.08], [10.12, 4.19, 14.07], [8.68, 6.69, 14.09], [7.24, 4.17, 14.08], [7.23, 7.52, 15.32], [5.78, 5.02, 15.32], [4.34, 7.52, 15.33], [8.67, 5.02, 15.33], [5.77, 8.35, 16.56], [4.33, 5.86, 16.56], [2.89, 8.35, 16.56], [7.22, 5.85, 16.58], [4.28, 0.82, 0.79], [-1.52, 4.14, 3.15], [1.33, 2.48, 5.56], [4.34, 0.7, 7.92], [-1.5, 4.15, 10.14], [1.4, 5.82, 0.8], [-4.41, 9.14, 3.12], [-1.53, 7.44, 5.56], [1.45, 5.85, 7.91], [-4.32, 9.23, 10.18], [7.18, 5.82, 0.79], [1.37, 9.14, 3.12], [4.28, 7.48, 5.56], [7.1, 5.93, 7.92], [1.49, 9.18, 10.19], [4.79, -2.23, 8.56]]}, "notes_on_the_results": {"doubts": ["For the Sc interstitial, at the interface: its lowest form has an atom on another element's site, and might come apart.", "For the Sc interstitial, at the interface: its route along [10-1] passes a form with an atom on another element's site, and such routes weren't sought systematically.", "For the Sc interstitial, at the interface: its route along [-12-1] passes a form with an atom on another element's site, and such routes weren't sought systematically.", "For the Sc interstitial, in the perfect crystal: its lowest form has an atom on another element's site, and might come apart.", "For the Sc interstitial, in the perfect crystal: its route in any direction passes a form with an atom on another element's site, and such routes weren't sought systematically."]}, "run_times": ["search for forms and paths on the learned potential PET-MAD, 2 runs (157 atoms): 781 to 5,990 s each on 16 vCPUs (AMD EPYC, Intel Xeon).", "r²SCAN relaxations of forms, paths and saddles in the DFT code, 20 runs (109 to 157 atoms): 108 to 1,856 s each on 8 vCPUs (AMD EPYC, Intel Xeon).", "search for forms and paths on the learned potential PET-MAD, 8 runs (109 to 157 atoms): 2 to 2,661 s each on 8 vCPUs (AMD EPYC, Intel Xeon).", "r²SCAN single point, with a search for lower electronic states, in the DFT code, 12 runs (157 atoms): 446 to 1,485 s each on 16 vCPUs (AMD EPYC, Intel Xeon, Intel Xeon 6975P-C).", "PBEsol stresses of the perfect crystal, for its lattice, in the DFT code (4 atoms): 5 s on 16 vCPUs (AMD EPYC).", "PBEsol single point, with a search for lower electronic states, in the DFT code, 3 runs (157 atoms): 274 to 506 s each on 16 vCPUs (AMD EPYC, Intel Xeon).", "RPBE stresses of the perfect crystal, for its lattice, in the DFT code (4 atoms): 5 s on 16 vCPUs (AMD EPYC).", "RPBE single point, with a search for lower electronic states, in the DFT code, 3 runs (157 atoms): 463 to 803 s each on 16 vCPUs (Intel Xeon).", "r²SCAN single point, with a search for lower electronic states, in the DFT code (156 atoms): 31 s on one H200.", "PBEsol single point, with a search for lower electronic states, in the DFT code (156 atoms): 17 s on one H200.", "RPBE single point, with a search for lower electronic states, in the DFT code (156 atoms): 18 s on one H200.", "r²SCAN single point, with a search for lower electronic states, in the DFT code, 11 runs (108 to 109 atoms): 396 to 2,629 s each on 8 vCPUs (AMD EPYC, Intel Xeon).", "PBEsol single point, with a search for lower electronic states, in the DFT code, 3 runs (108 to 109 atoms): 115 to 706 s each on 8 vCPUs (AMD EPYC, Intel Xeon).", "RPBE single point, with a search for lower electronic states, in the DFT code, 3 runs (108 to 109 atoms): 118 to 187 s each on 8 vCPUs (AMD EPYC)."]}